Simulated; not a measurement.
{"property": "local vibrational modes of a defect", "host": "hexagonal La₂O₃", "formula": "La2O3", "defect": "Hf on a site of La paired with Si on a site of La", "symbol": "Hf_La–Si_La", "charge": "+2", "space_group_of_the_host": "P-3m1", "series": ["Local modes of Si on a site of La paired with another defect, in hexagonal La₂O₃", "Local modes of Hf_La–Si_La in hexagonal La₂O₃, by charge", "Local modes of Hf_La–Si_La(+2) across hosts"], "method": "Every value is calculated by DFT, and not measured, in the plane-wave PAW program VASP 6.6.1, and is in the meta-GGA r²SCAN unless it's under another method's name. The cell has 70 sites, on the lattice of r²SCAN in our DFT code, with one mean-value k-point, a cutoff of 500 eV and the PAW files Hf_sv_GW, La_GW, O_GW_new and Si. Its charge has a uniform background, and its forces no correction for that. Each run began with a rough one in PBEsol, from neutral atoms, whose mismatch in charge can set off a BRMIX warning there. The form and spin that it starts from were the lowest at this charge in HSE06, in a search of many sites, shapes and spins in our DFT code, on an earlier build, in which this charge is stable for some Fermi levels. That leaves out states whose carrier spreads into the host's bands. Such a search misses a lower form in about 4% of cases. r²SCAN relaxed that start, and moved the light atom (Si#1) by ±0.02 Å along three axes. The other force constants began as the perfect supercell's in r²SCAN, with guessed springs for new bonds. Those that a local mode needs were then calculated, by further moves along it, until at least 95% of it lay along calculated moves. That analysis is by our own code. To compare methods, the screened hybrid HSE06 and the GGAs PBEsol and RPBE were each set to relax the defect in that cell, and to move it there along the highest of those modes, up to three (only the highest of a degenerate set), allowing for a small change in their shape. All keep that one lattice. Each method's own would change its values. There is no dispersion term, spin–orbit coupling, temperature or zero-point expansion of the lattice.", "lab_check": "For modes of heavier atoms, r²SCAN passed a check against 45 measured lines in semiconductors, with none in an oxide. It found no mode for one. Its harmonic values of the rest were 2.0% off on average and 9% at worst, and its changes between defects in one host were 8% off, with the right sign in 269 of the 270 that were over 3%. HSE06 was about 2% off, and PBEsol and RPBE 3 to 4% too low. Over both H and heavier atoms, 45 isotope shifts were 4.6% off. Most of the measured lines were read in abstracts, reviews and tables, and no mode in a gap of the host's bands was among them.", "known_error": "In 95 defects in oxides, nitrides and other crystals with wide gaps, a cell of about twice this size changed local modes by 0.5% on average and 2.6% at most, but for one that relaxed otherwise. A 2×2×2 k-mesh changed those of about 120 defects by 0.2% on average and 3% at most. Harder PAW files at 950 eV changed 115 defects' modes by 0.5% on average and 7% at most. Moving every atom changed three defects' by at most 0.2%. A mode near a band's edge can count as local in one cell and not in another, and one can be missed if it's weakly localised, above all in a gap, or if it lies mostly on a displaced neighbour. Under 1,000 cm⁻¹ HSE06's values, which come from its forces, are now and then rough. ", "definitions": "A local mode here lies outside the perfect crystal's phonon bands (over 1% above their top, or in a gap and 2.5% clear of them), and has at least 30% of its kinetic energy on the light atoms and their neighbours. The defect's other atoms may have modes of their own, which are given apart, and only where they were calculated and lie over 2% above the bands. The point group is that of the atoms within about 3 Å of the defect, to 0.05 Å. Modes that it makes degenerate are given as one, at their mean, since the cell's shape and its k-points can split them, and can lower the point group too. Wavenumbers are harmonic unless they're called anharmonic, and are for each element's commonest isotope. Whether a mode shows in infrared absorption or Raman scattering isn't calculated. A light atom's force constants and own wavenumbers are with every other atom held, along its three principal axes, and aren't lines of a spectrum. Its quartiles are those of the wavenumbers among which its kinetic energy along that axis is shared once all atoms move. Inside the host's bands these are rough, since they rest mostly on the perfect crystal's force constants, and are no sharp lines. A small v is a vacancy.", "structure_in_r²SCAN": {"shape": "One O lies between the sites, with 1 Si at 1.64 Å, 3 La at 2.54 to 2.98 Å and 7 O at 2.64 to 3.27 Å. One Hf lies 0.33 Å from a 7-fold site of La, with 6 O at 2.09 to 2.19 Å. One Si lies 0.75 Å from a 7-fold site of La, with 4 O at 1.64 to 1.68 Å. A 4-fold site of O is empty, 1.02 Å from the O, 2.77 Å from the Hf and 2.22 Å from the Si.", "point_group": "C1, but within 0.15 Å of Cs", "atoms_Å": {"Si#1": "0.000 0.000 0.000", "O#2": "1.243 -0.748 -0.756", "O#3": "-1.486 -0.727 -0.144", "O#4": "-0.044 1.653 -0.154", "O#5": "0.286 -0.186 1.643", "Hf#6": "1.929 -1.190 2.686"}, "largest_force_left_eV/Å": 0.007}, "electrons_in_r²SCAN": {"net_spin_μB": 0, "least_gap_within_one_spin_at_the_k_point_eV": 4.13, "energies_of_other_net_spins_above_it_unrelaxed_eV": {"2 μB": 4.2}}, "top_of_the_host's_phonon_bands_in_r²SCAN": "552 cm⁻¹, from the force constants of a perfect cell of 120 sites. Those lack the long-range field of the longest longitudinal optical waves, which may lie higher, or in a gap. Without that field a gap among the optical bands can also close, and a mode in it then isn't listed.", "local_modes": [{"r²SCAN_wavenumber_cm⁻¹": 883, "degeneracy": 1, "lies": "60% above the host's phonon bands", "motion": "It mainly stretches O#2–Si#1.", "shares_of_its_kinetic_energy": {"Si#1": 0.47, "O#2": 0.45, "O#3": 0.03, "O#4": 0.03}, "moves_for_a_longest_of_1": {"Si#1": "-0.60 0.35 0.33", "O#2": "0.75 -0.45 -0.49", "O#3": "0.25 0.08 0.02", "O#4": "0.04 -0.23 0.01", "O#5": "0.00 0.00 -0.09"}, "changes_of_bonds_with_those_moves": {"Si#1–O#2": 1.77, "Si#1–O#3": -0.62, "Si#1–O#4": -0.57, "Si#1–O#5": -0.26}, "direction_of_Si#1's_move": "65° from the c axis", "isotopes_in_r²SCAN": [{"change": "³⁰Si in place of ²⁸Si at Si#1", "wavenumber_cm⁻¹": 869, "shift_cm⁻¹": -13.8}, {"change": "¹⁸O in place of ¹⁶O at O#2", "wavenumber_cm⁻¹": 863, "shift_cm⁻¹": -20.2}], "by_method_cm⁻¹": {"r²SCAN": 883, "HSE06": 891, "PBEsol": 853, "RPBE": 854}, "methods'_range_as_%_of_their_mean": 4.4}, {"r²SCAN_wavenumber_cm⁻¹": 832, "degeneracy": 1, "lies": "51% above the host's phonon bands", "shares_of_its_kinetic_energy": {"Si#1": 0.47, "O#3": 0.28, "O#4": 0.23}, "moves_for_a_longest_of_1": {"Si#1": "0.49 0.86 -0.04", "O#2": "0.02 -0.09 -0.03", "O#3": "-0.87 -0.47 -0.14", "O#4": "0.00 -0.90 0.13", "O#5": "0.03 -0.05 0.14"}, "changes_of_bonds_with_those_moves": {"Si#1–O#3": 1.8, "Si#1–O#4": -1.76, "Si#1–O#5": 0.21}, "direction_of_Si#1's_move": "87° from the c axis", "isotopes_in_r²SCAN": [{"change": "³⁰Si in place of ²⁸Si at Si#1", "wavenumber_cm⁻¹": 819, "shift_cm⁻¹": -12.9}], "by_method_cm⁻¹": {"r²SCAN": 832, "HSE06": 845, "PBEsol": 809, "RPBE": 807}, "methods'_range_as_%_of_their_mean": 4.7}, {"r²SCAN_wavenumber_cm⁻¹": 817, "degeneracy": 1, "lies": "48% above the host's phonon bands", "motion": "It mainly stretches O#5–Si#1.", "shares_of_its_kinetic_energy": {"O#5": 0.68, "Si#1": 0.17, "O#4": 0.06, "O#2": 0.05, "O#3": 0.02}, "moves_for_a_longest_of_1": {"Si#1": "-0.13 0.00 -0.36", "O#2": "0.21 -0.12 -0.11", "O#3": "-0.15 -0.08 -0.02", "O#4": "0.00 0.29 -0.03", "O#5": "0.28 -0.17 0.95"}, "changes_of_bonds_with_those_moves": {"Si#1–O#2": 0.2, "Si#1–O#4": 0.25, "Si#1–O#5": 1.36}, "isotopes_in_r²SCAN": [{"change": "³⁰Si in place of ²⁸Si at Si#1", "wavenumber_cm⁻¹": 813, "shift_cm⁻¹": -4.3}, {"change": "¹⁸O in place of ¹⁶O at O#5", "wavenumber_cm⁻¹": 787, "shift_cm⁻¹": -30.0}], "by_method_cm⁻¹": {"r²SCAN": 817, "HSE06": 826, "PBEsol": 790, "RPBE": 788}, "methods'_range_as_%_of_their_mean": 4.7}, {"r²SCAN_wavenumber_cm⁻¹": 773, "degeneracy": 1, "lies": "40% above the host's phonon bands", "shares_of_its_kinetic_energy": {"O#4": 0.32, "O#3": 0.31, "Si#1": 0.21, "O#2": 0.12}, "moves_for_a_longest_of_1": {"Si#1": "0.30 -0.20 0.50", "O#2": "0.45 -0.26 -0.33", "O#3": "-0.88 -0.41 -0.18", "O#4": "-0.05 0.98 -0.18", "O#5": "-0.07 0.04 -0.18"}, "changes_of_bonds_with_those_moves": {"Si#1–O#2": 0.53, "Si#1–O#3": 1.21, "Si#1–O#4": 1.25, "Si#1–O#5": -0.75}, "direction_of_Si#1's_move": "36° from the c axis", "isotopes_in_r²SCAN": [{"change": "³⁰Si in place of ²⁸Si at Si#1", "wavenumber_cm⁻¹": 767, "shift_cm⁻¹": -5.9}]}], "modes_above_the_bands_on_the_defect's_other_atoms": [{"r²SCAN_wavenumber_cm⁻¹": 598, "atom_with_the_largest_share": "O (30%), 3.8 Å from the nearest light atom, with Hf at 2.10 Å, La at 2.43 Å, La at 2.48 Å, La at 2.55 Å, O at 2.85 Å, O at 2.86 Å, O at 2.87 Å and O at 2.93 Å"}], "light_atoms_in_r²SCAN": [{"atom": "Si#1", "neighbours_Å": {"O#2": 1.636, "O#3": 1.661, "O#4": 1.661, "O#5": 1.678}, "principal_axes": [{"axis": "-0.77 0.45 0.46", "force_constant_eV/Å²": 45.4, "own_wavenumber_cm⁻¹": 664, "quartiles_cm⁻¹": [280, 550, 880]}, {"axis": "-0.50 -0.87 0.01", "force_constant_eV/Å²": 40.2, "own_wavenumber_cm⁻¹": 625, "quartiles_cm⁻¹": [260, 530, 830]}, {"axis": "0.40 -0.22 0.89", "force_constant_eV/Å²": 33.2, "own_wavenumber_cm⁻¹": 568, "quartiles_cm⁻¹": [230, 500, 770]}]}], "bonds_by_method_Å": {"mean from Si#1 to O#2, O#3, O#4 and O#5": {"r²SCAN": 1.659, "HSE06": 1.656, "PBEsol": 1.671, "RPBE": 1.672}}, "host_crystal": {"primitive_cell_Å": ["3.9352 0.0000 0.0000", "-1.9676 3.4080 0.0000", "0.0000 0.0000 6.1270"], "supercell_matrices": {"70 sites": [[2, -1, 0], [-1, -3, -1], [1, 3, -1]]}}, "run_times": ["r²SCAN relaxation, force constants and local modes, in VASP, in the small cell (70 atoms): 17,374 s on 16 vCPUs (Intel Xeon).", "HSE06 relaxation and displacements, in VASP, in the small cell (70 atoms): 7,882 s on 32 vCPUs (AMD EPYC).", "PBEsol relaxation and displacements, in VASP, in the small cell (70 atoms): 3,560 s on 16 vCPUs (AMD EPYC).", "RPBE relaxation and displacements, in VASP, in the small cell, begun again by direct minimisation as density mixing had failed (70 atoms): 5,783 s on 16 vCPUs (Intel Xeon).", "r²SCAN single point at another spin, in VASP, in the small cell (70 atoms): 737 s on 16 vCPUs (Intel Xeon)."]}